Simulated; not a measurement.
{"material": "amorphous Si₇₃Sc₂₀La₇ oxynitride with 23% N", "family": "silicate, aluminate and oxynitride glasses", "design": {"Al": 0, "Mg": 0, "Sr": 0, "La": 7, "Y": 0, "Sc": 20, "Ta": 0, "Ti": 0, "nitrogen": 23}, "nominal_atomic_percent": {"Si": 27.31, "Sc": 7.48, "La": 2.62, "O": 48.19, "N": 14.39}, "method": "One small cell of this glass, which a learned potential quenched from the melt. r²SCAN in the DFT code relaxed the atoms without spin, in a cell whose volume the potential had set, and HSE06 was run on the result. A gap lies between a cell's highest filled and lowest empty levels at Γ, so tail and defect states count. The formation energy is from the elements' crystals and O₂ and N₂ molecules, with no correction. The quench is many orders of magnitude faster than any real melt's, and the glass has no hydrogen or pores, so a deposited film may be denser or lighter. This composition may crystallise, unmix or lose nitrogen when it is really melted.", "check_against_measurements": "None of these values has been checked against measurements.", "atoms_in_the_cell": {"La": 2, "N": 12, "O": 40, "Sc": 6, "Si": 23}, "shows_crystalline_order": false, "formation_energy_ev_per_atom": -2.604, "r2scan_gap_ev": 3.535, "hse06_gap_ev": 4.752, "relaxation": {"converged": true, "steps": 8, "energy_change_ev": -0.137, "largest_force_left_ev_per_angstrom": 0.034}, "structure_from_the_learned_potential": {"cubic_cell_side_angstrom": 10.333, "positions_angstrom": {"La": [[4.756, 5.167, 9.71], [5.504, 2.217, 2.299]], "N": [[7.002, 0.661, 9.709], [4.295, 0.601, 8.713], [3.781, 8.181, 6.151], [1.046, 0.14, 2.235], [0.165, 4.021, 7.899], [1.613, 6.123, 5.833], [9.202, 5.984, 6.36], [7.877, 1.848, 1.855], [1.883, 2.41, 9.345], [6.235, 1.458, 6.979], [6.832, 4.184, 6.386], [0.05, 4.44, 0.36]], "O": [[7.781, 2.312, 4.548], [1.554, 2.767, 1.608], [6.076, 9.795, 1.987], [0.283, 8.481, 0.508], [9.627, 0.51, 0.104], [7.116, 8.585, 4.363], [5.495, 3.034, 9.345], [0.512, 6.541, 8.447], [6.078, 5.625, 4.183], [4.036, 6.348, 2.708], [8.632, 2.765, 9.609], [1.819, 7.543, 3.167], [8.797, 4.152, 2.755], [0.678, 5.304, 3.1], [6.459, 7.231, 2.138], [2.846, 4.638, 0.218], [5.994, 8.799, 8.756], [10.329, 1.286, 7.489], [2.153, 2.631, 6.649], [3.18, 6.679, 8.226], [8.079, 8.319, 10.14], [0.806, 9.117, 7.735], [4.261, 0.22, 5.409], [5.3, 2.772, 4.706], [8.151, 5.134, 8.752], [5.676, 4.657, 1.659], [9.165, 6.441, 1.456], [2.641, 1.959, 3.69], [3.918, 8.915, 3.435], [3.523, 8.203, 0.89], [9.533, 9.727, 5.634], [8.595, 8.854, 2.263], [10.206, 2.05, 3.56], [9.995, 7.472, 4.333], [3.904, 1.13, 0.811], [8.504, 9.488, 7.821], [4.299, 5.459, 6.191], [6.729, 6.584, 6.678], [1.931, 10.174, 9.959], [1.83, 9.751, 4.917]], "Sc": [[8.453, 7.882, 5.67], [1.678, 7.951, 9.019], [3.514, 2.072, 5.401], [5.007, 9.714, 7.131], [4.952, 9.663, 0.3], [0.251, 9.408, 3.875]], "Si": [[3.35, 9.269, 4.937], [1.324, 1.72, 2.797], [0.644, 10.129, 0.675], [0.354, 5.644, 7.106], [6.981, 8.682, 2.767], [1.604, 3.631, 0.262], [7.883, 5.339, 7.13], [9.873, 5.052, 1.922], [5.855, 5.461, 5.757], [3.182, 6.657, 6.569], [8.688, 2.561, 3.17], [3.005, 1.133, 9.733], [9.974, 10.053, 7.179], [6.615, 2.583, 5.729], [9.412, 4.15, 9.273], [5.806, 1.611, 8.628], [3.299, 7.774, 2.456], [7.474, 9.415, 9.094], [9.11, 7.959, 0.978], [0.972, 6.497, 4.191], [5.611, 5.931, 2.658], [8.303, 1.505, 0.26], [1.046, 2.54, 7.794]]}}, "structure_relaxed_by_dft": {"cubic_cell_side_angstrom": 10.333, "positions_angstrom": {"La": [[4.756, 5.117, 9.666], [5.524, 2.2, 2.327]], "N": [[6.996, 0.657, 9.719], [4.289, 0.575, 8.71], [3.811, 8.166, 6.084], [1.024, 0.183, 2.234], [0.15, 4.003, 7.882], [1.615, 6.124, 5.837], [9.214, 5.974, 6.363], [7.881, 1.862, 1.849], [1.888, 2.407, 9.367], [6.228, 1.446, 6.976], [6.822, 4.17, 6.404], [0.051, 4.436, 0.352]], "O": [[7.752, 2.341, 4.519], [1.6, 2.83, 1.64], [6.075, 9.797, 1.994], [0.269, 8.495, 0.535], [9.632, 0.527, 0.09], [7.088, 8.588, 4.372], [5.49, 3.012, 9.335], [0.514, 6.491, 8.461], [6.08, 5.627, 4.201], [4.034, 6.36, 2.759], [8.63, 2.763, 9.597], [1.834, 7.558, 3.205], [8.779, 4.173, 2.73], [0.673, 5.316, 3.085], [6.44, 7.222, 2.152], [2.836, 4.684, 0.193], [6.01, 8.813, 8.716], [0.023, 1.268, 7.495], [2.195, 2.625, 6.698], [3.164, 6.718, 8.206], [8.073, 8.311, 10.118], [0.813, 9.101, 7.729], [4.254, 0.234, 5.407], [5.286, 2.772, 4.72], [8.147, 5.12, 8.747], [5.662, 4.65, 1.685], [9.16, 6.447, 1.435], [2.63, 1.945, 3.705], [3.906, 8.96, 3.402], [3.544, 8.19, 0.908], [9.549, 9.702, 5.636], [8.57, 8.848, 2.263], [10.211, 2.112, 3.564], [9.993, 7.468, 4.309], [3.918, 1.108, 0.81], [8.513, 9.502, 7.826], [4.303, 5.449, 6.236], [6.751, 6.567, 6.681], [1.928, 10.166, 9.963], [1.833, 9.755, 4.944]], "Sc": [[8.481, 7.864, 5.633], [1.626, 7.912, 9.02], [3.488, 2.08, 5.396], [5.008, 9.71, 7.091], [4.942, 9.648, 0.323], [0.298, 9.401, 3.886]], "Si": [[3.362, 9.286, 4.911], [1.312, 1.756, 2.799], [0.64, 10.142, 0.677], [0.369, 5.628, 7.089], [6.965, 8.673, 2.775], [1.611, 3.64, 0.253], [7.887, 5.334, 7.127], [9.869, 5.056, 1.909], [5.852, 5.449, 5.777], [3.191, 6.671, 6.557], [8.689, 2.584, 3.167], [3.005, 1.116, 9.738], [9.985, 10.051, 7.18], [6.602, 2.577, 5.736], [9.41, 4.147, 9.263], [5.808, 1.589, 8.626], [3.31, 7.78, 2.472], [7.478, 9.425, 9.082], [9.091, 7.972, 0.982], [0.972, 6.492, 4.19], [5.598, 5.921, 2.682], [8.302, 1.507, 0.252], [1.055, 2.533, 7.804]]}}, "run_times": ["a learned potential's quench at 7 K/ps in LAMMPS, 4 melts to a run, 4 runs (398 to 401 atoms): 4,602 to 4,833 s each on 4 vCPUs (AMD EPYC).", "a learned potential's quench of 6 small cells in LAMMPS (80 atoms): 231 s on 4 vCPUs (AMD EPYC).", "r²SCAN relaxation, 6 runs (80 to 83 atoms): 32 to 89 s each on 16 vCPUs (AMD EPYC, Intel Xeon).", "r²SCAN single point, 6 runs (80 to 83 atoms): 6 to 21 s each on 16 vCPUs (AMD EPYC, Intel Xeon).", "HSE06 single point, 6 runs (80 to 83 atoms): 13 to 27 s each on 16 vCPUs (AMD EPYC, Intel Xeon)."]}